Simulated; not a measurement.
{"subject": "Segregation of S to the Σ9 (221)[1-10] symmetric tilt boundary of Mo (bcc)", "series": ["Guests at the Σ9 (221)[1-10] symmetric tilt boundary of Mo (bcc), in which the guest changes", "S at the grain boundaries of Mo (bcc), in which the boundary changes", "S at the Σ9 (221)[1-10] symmetric tilt boundary of bcc metals, in which the host changes"], "method": "Plane-wave PAW r²SCAN, at a cutoff of 450 eV, with no spin–orbit coupling, zero-point energy or entropy. The periodic cell has 144 sites and one guest for every 0.89 nm² of the boundary, 9.5 Å from its images. Its size is fixed, and its second boundary, whose atoms are held, is 12.9 Å away. The learned potential PET-MAD proposed forms at the boundary from 78 starts. r²SCAN relaxed 7 of those forms, mostly the likeliest to be lowest. The perfect crystal, in a cell of 128 sites, was searched likewise. The starts had the guest both on sites and in holes, and an atom that it replaces goes to the perfect crystal. A guest beside a vacancy wasn't tried, and a large one may lie lower there. Relaxations ran to 0.015 eV/Å, looser than the program's default, on 4 k-points with a Gaussian smearing of 0.25 eV. Each energy is a single point on 26 k-points, at a smearing of 0.15 eV, with a search for lower electronic states, extrapolated to no smearing. In those the program solves a few k-points and interpolates to the rest, which isn't its default, and the search's trials take a coarser mesh. The other cells' meshes are about as dense. The other methods are such single points on r²SCAN's lowest structures, scaled to their own volume of Mo: PBEsol (300 eV, lengths × 0.9932) and RPBE (300 eV, lengths × 1.008). Neighbours are an element's atoms up to 1.25 times as far as its nearest. A segregation energy is a form's energy less that of the guest's lowest form in the perfect crystal, so a negative one means that the boundary binds it. Whether the guest would dissolve or precipitate isn't tested.", "known_errors": "In our tests on 14 cases in metals, twice the area moved the lowest segregation energy by 0.04 eV on average (6% of the mean size, and at most 0.20 eV), and the change in the work of separation by 0.05 eV on average (5% of the mean size, and at most 0.39 eV). Harder searches on other potentials found a form over 0.05 eV lower, in the bulk or at the boundary, in none of 40 random cases, and on the faces in 1 of 40.", "lab_check": "This sort missed its lab check, of segregation energies in metals. Differences between guests' enthalpies in one metal were off by 0.43 eV, or 139% of their measured size. The median of three of our higher-energy boundaries stood for a polycrystal. Ours is the lowest site's energy at 0 K, while a measurement is made hot, and averages over many sites.", "clean_boundary": {"method": "r²SCAN", "crystal": "bcc", "sigma": 9, "disorientation_deg": 38.94, "energy_J_m2": 2.258, "excess_volume_A": 0.25, "work_of_separation_J_m2": 4.32, "roomiest_hole_radius_A": 2.11, "roomiest_hole_radius_in_the_bulk_A": 1.76, "repeat_in_coincidence_cells": 1, "found_by": "A search of 2,427 trials on interatomic potentials, ranked by the learned PET-MAD, varied the grains' slide, the boundary's number of atoms and its repeat, at the crystal's composition. r²SCAN relaxed the lowest candidates, and this is the lowest of those that ended soundly, or the simplest that ties with it. Another form lies within 3% of its energy."}, "in_the_perfect_crystal": [{"form": "in place of Mo", "r²SCAN": {"site_without_the_guest": {"neighbours": "14 Mo at a mean 2.91 Å", "Voronoi_volume_A3": 15.6}, "guest_to_neighbours_A": {"Mo": [2.56, 2.56, 2.59, 2.6, 2.84, 2.85, 2.88, 2.89, 2.96, 3.16, 3.19]}, "guest_Voronoi_volume_A3": 15.5, "largest_move_of_the_host_A": 0.04, "guest_Bader_charge_e": -1.05}}], "at_the_boundary": [{"form": "in place of Mo, 0.5 Å from the plane (the tightest site)", "such_places_per_nm2": 3.36, "r²SCAN": {"site_without_the_guest": {"neighbours": "10 Mo at a mean 2.74 Å", "Voronoi_volume_A3": 14.9}, "guest_off_that_site_A": 0.57, "guest_to_neighbours_A": {"Mo": [2.36, 2.41, 2.46, 2.5, 2.53, 2.54, 2.57]}, "guest_Voronoi_volume_A3": 14.0, "largest_move_of_the_host_A": 0.19, "guest_Bader_charge_e": -1.2, "segregation_energy_eV": -2.7}}, {"form": "interstitial, 0.8 Å from the plane", "such_places_per_nm2": 3.36, "r²SCAN": {"nearest_site_of_the_clean_cell_A": 1.85, "guest_to_neighbours_A": {"Mo": [2.26, 2.34, 2.36, 2.52, 2.58, 2.63, 2.7]}, "guest_Voronoi_volume_A3": 13.1, "largest_move_of_the_host_A": 0.41, "guest_Bader_charge_e": -1.21, "segregation_energy_eV": -2.64}}, {"form": "interstitial, 0.5 Å from the plane", "such_places_per_nm2": 3.36, "r²SCAN": {"nearest_site_of_the_clean_cell_A": 1.78, "guest_to_neighbours_A": {"Mo": [2.25, 2.29, 2.31, 2.61, 2.61, 2.68, 2.68, 2.77, 2.77]}, "guest_Voronoi_volume_A3": 13.0, "largest_move_of_the_host_A": 0.47, "guest_Bader_charge_e": -1.2, "segregation_energy_eV": -2.34}}, {"form": "in place of Mo, 1.8 Å from the plane", "such_places_per_nm2": 3.36, "r²SCAN": {"site_without_the_guest": {"neighbours": "7 Mo at a mean 2.68 Å", "Voronoi_volume_A3": 16.2}, "guest_off_that_site_A": 0.48, "guest_to_neighbours_A": {"Mo": [2.34, 2.37, 2.42, 2.46, 2.67, 2.74, 2.77]}, "guest_Voronoi_volume_A3": 14.5, "largest_move_of_the_host_A": 0.42, "guest_Bader_charge_e": -1.16, "segregation_energy_eV": -2.22}}, {"form": "near a site of Mo, whose atom it has pushed into a hole, 1.9 Å from the plane", "such_places_per_nm2": 3.36, "r²SCAN": {"site_without_the_guest": {"neighbours": "13 Mo at a mean 3.01 Å", "Voronoi_volume_A3": 18.6}, "guest_off_that_site_A": 0.97, "guest_to_neighbours_A": {"Mo": [2.27, 2.3, 2.38, 2.44, 2.57, 2.71]}, "guest_Voronoi_volume_A3": 13.7, "largest_move_of_the_host_but_for_the_pushed_atom_A": 0.18, "guest_Bader_charge_e": -1.17, "segregation_energy_eV": -2.21}}, {"form": "near a site of Mo, whose atom it has pushed into a hole, 2.0 Å from the plane", "such_places_per_nm2": 3.36, "r²SCAN": {"site_without_the_guest": {"neighbours": "7 Mo at a mean 2.68 Å", "Voronoi_volume_A3": 16.2}, "guest_off_that_site_A": 0.83, "guest_to_neighbours_A": {"Mo": [2.39, 2.42, 2.43, 2.46, 2.49, 2.59, 2.63]}, "guest_Voronoi_volume_A3": 14.5, "largest_move_of_the_host_but_for_the_pushed_atom_A": 0.65, "guest_Bader_charge_e": -1.16, "segregation_energy_eV": -1.69}}, {"form": "in place of Mo, 0.5 Å from the plane (the roomiest site)", "such_places_per_nm2": 3.36, "r²SCAN": {"site_without_the_guest": {"neighbours": "13 Mo at a mean 3.01 Å", "Voronoi_volume_A3": 18.6}, "guest_off_that_site_A": 1.37, "guest_to_neighbours_A": {"Mo": [2.4, 2.43, 2.58, 2.58, 2.59, 2.59]}, "guest_Voronoi_volume_A3": 18.2, "largest_move_of_the_host_A": 0.27, "guest_Bader_charge_e": -1.0, "segregation_energy_eV": -1.44}}], "lowest_form": {"segregation_energy_eV": {"r²SCAN": -2.7, "PBEsol": -2.39, "RPBE": -2.38}, "agreement": "The methods agree on the sign. In r²SCAN, PBEsol and RPBE the boundary binds the guest. They span 0.32 eV, or 12% of the largest."}, "cohesion": {"method": "The cell is parted at the weakest cut that was found for the clean boundary (others may be as weak) by 13 Å of vacuum, with a dipole correction, and relaxed. The change in the work of separation is the guest's energy on the faces less that in its lowest form at the boundary (Rice and Wang's measure), so a positive one strengthens it and a negative one embrittles it. This is ideal brittle parting, with no plasticity, and it matters only as far as the guest gathers there. r²SCAN relaxed 5 of the potential's forms on the faces. Some places that would also draw an added Mo atom out of the perfect crystal aren't counted for an added guest.", "lab_check": "This sort passed its lab check, of the sign of a guest's effect on cohesion in metals. Most of those measurements are loose, and the size of the change is unchecked.", "with_the_guest_in_its_lowest_form_on_or_just_under_either_face": {"form": "added, 1.2 Å beyond the outermost plane of a face", "r²SCAN": {"guest_to_neighbours_A": {"Mo": [2.41, 2.42, 2.74, 2.74]}, "largest_move_of_the_host_A": 0.2, "guest_Bader_charge_e": -0.96, "change_in_work_function_eV": 0.22, "segregation_energy_eV": -4.53}, "change_in_work_of_separation_eV_per_guest": {"r²SCAN": -1.83, "PBEsol": -1.54, "RPBE": -1.84}, "at_this_coverage": {"r²SCAN": {"J_m2": -0.33, "percent_of_the_clean_work": -7.6}}, "agreement": "The methods agree on the sign. In r²SCAN, PBEsol and RPBE it lowers the work of separation of the boundary. They span 0.30 eV, or 16% of the largest."}, "with_the_guest_left_where_that_cut_finds_it": {"form": "1.2 Å beyond the outermost plane of a face, with one Mo site left empty on the other face", "r²SCAN": {"site_without_the_guest": {"neighbours": "6 Mo at a mean 2.73 Å"}, "guest_to_neighbours_A": {"Mo": [2.41, 2.42, 2.74, 2.74]}, "largest_move_of_the_host_A": 0.2, "guest_Bader_charge_e": -0.96, "change_in_work_function_eV": 0.22, "segregation_energy_eV": -4.53}, "change_in_work_of_separation_eV_per_guest": {"r²SCAN": -1.83, "PBEsol": -1.56, "RPBE": -1.85}, "at_this_coverage": {"r²SCAN": {"J_m2": -0.33, "percent_of_the_clean_work": -7.6}}, "agreement": "The methods agree on the sign. In r²SCAN, PBEsol and RPBE it lowers the work of this parting, which isn't the easiest. They span 0.29 eV, or 16% of the largest."}}, "structure": {"about": "The lowest form at the boundary, relaxed in r²SCAN, in Å, from the guest outwards. The boundary is normal to z.", "cell": [[6.684, 6.684, 0.0], [-6.684, 6.684, 0.0], [0.0, 0.0, 25.712]], "atoms": "S 0.00 0.00 0.00; Mo -0.52 0.84 -2.14; Mo -0.57 -1.96 1.28; Mo -0.53 1.07 2.15; Mo 1.70 1.83 0.04; Mo 1.79 -0.72 -1.63; Mo 1.76 -0.50 1.76; Mo -0.49 -2.17 -1.28; Mo -2.72 -0.73 -1.55; Mo -2.76 -0.46 1.74; Mo -2.76 1.81 0.05; Mo -0.54 3.35 0.45; Mo 1.77 -3.41 0.45; Mo 1.72 2.31 -2.71; Mo 3.96 0.29 0.00; Mo -0.49 -1.38 -3.76; Mo -0.51 -1.19 3.83; Mo 1.70 2.53 2.71; Mo -2.78 -3.37 0.43; Mo -2.70 2.30 -2.69; Mo 1.71 -2.68 3.28; Mo 1.71 0.08 -4.27; Mo -2.73 2.53 2.71; Mo 3.96 -1.97 1.28; Mo 1.73 -2.89 -3.22; Mo 1.70 0.31 4.33; Mo 3.98 0.91 -2.32; Mo 3.95 -2.18 -1.30; Mo 3.95 1.10 2.32; Mo -0.51 -4.87 0.04; Mo -0.49 3.79 -3.20; Mo -4.98 0.29 0.01; Mo 1.75 4.49 -1.30; Mo -0.51 -4.15 2.73; Mo -2.70 0.08 -4.26; Mo -2.75 -2.67 3.28; Mo -2.71 -2.88 -3.19; Mo -0.49 1.58 -4.81; Mo -2.72 0.31 4.33; Mo -0.49 -4.36 -2.72; Mo 1.70 4.71 1.27; Mo -0.51 1.79 4.84; Mo -0.51 3.99 3.28; Mo -4.95 0.89 -2.32; Mo -4.98 1.09 2.32; Mo 3.94 -1.20 3.85; Mo 3.97 -1.41 -3.77; Mo -0.49 5.96 -1.60; Mo -4.94 -1.41 -3.76; Mo 1.73 3.05 -5.34; Mo -4.96 -1.20 3.84; Mo -0.51 -3.40 5.40; Mo -0.49 -0.66 -6.37; Mo 6.17 -0.48 1.76; Mo 3.96 1.57 -4.83; Mo 1.72 -1.92 5.92; Mo 1.74 -2.14 -5.86; Mo -0.51 -0.43 6.45; Mo -0.49 -3.64 -5.34; Mo 3.94 1.80 4.86; Mo 1.72 3.28 5.39; Mo -2.72 3.04 -5.33; Mo -2.74 -1.92 5.92; Mo -2.72 -2.14 -5.86; Mo -2.74 3.27 5.39; Mo -4.94 1.57 -4.83; Mo 1.72 -4.88 4.87; Mo 1.73 0.83 -6.92; Mo 1.72 1.06 6.97; Mo -0.49 4.54 -5.85; Mo -2.72 0.83 -6.91; Mo 6.19 0.07 -4.28; Mo 3.96 -0.66 -6.38; Mo -2.73 1.05 6.97; Mo 6.17 0.29 4.36; Mo 3.94 -0.43 6.45; Mo -0.51 4.76 5.92; Mo -0.49 2.31 -7.43; Mo -0.51 2.55 7.49; Mo -4.94 -0.66 -6.38; Mo -4.96 -0.43 6.45; Mo -0.51 -2.66 8.01; Mo -0.50 -2.88 -7.97; Mo 1.72 -4.13 7.49; Mo 3.96 2.32 -7.44; Mo 1.73 -1.39 -8.49; Mo 1.73 -4.37 -7.44; Mo 1.72 -1.16 8.56; Mo 3.95 2.55 7.49; Mo -0.51 -5.63 6.98; Mo 1.73 3.80 -7.97; Mo -0.50 0.11 -8.99; Mo -2.72 -1.39 -8.48; Mo -2.73 -1.16 8.56; Mo -0.49 -5.85 -6.92; Mo -0.50 0.32 9.07; Mo 1.72 4.03 8.01; Mo -2.72 3.80 -7.97; Mo 3.95 -2.66 8.01; Mo 3.96 0.11 -9.00; Mo 1.73 1.58 -9.55; Mo 3.95 0.32 9.07; Mo 1.72 1.80 9.63; Mo -0.49 5.29 -8.48; Mo -2.72 1.58 -9.56; Mo -2.73 1.80 9.63; Mo -0.50 5.53 8.56; Mo -4.95 0.11 -9.00; Mo -4.96 0.32 9.07; Mo -0.50 3.06 -10.11; Mo -0.50 3.28 10.12; Mo -0.50 -1.97 10.54; Mo -0.50 -2.18 -10.53; Mo 1.73 -3.40 10.12; Mo -0.50 -4.88 9.64; Mo -0.50 -5.11 -9.56; Mo 1.73 -3.63 -10.11; Mo -2.73 -3.40 10.12; Mo -2.73 -3.62 -10.11; Mo 1.73 -0.61 -11.09; Mo 1.73 -0.35 11.25; Mo 3.96 -1.97 10.54; Mo -2.73 -0.61 -11.09; Mo 3.96 -2.18 -10.53; Mo 1.73 4.51 -10.53; Mo -2.73 -0.35 11.25; Mo -0.50 1.12 11.55; Mo -0.50 0.90 -11.59; Mo 1.73 4.71 10.54; Mo 3.96 1.12 11.55; Mo 3.96 0.90 -11.59; Mo -4.96 1.12 11.55; Mo -4.96 0.90 -11.59; Mo -0.50 6.07 -11.09; Mo 1.73 2.31 -12.40; Mo 6.18 -0.35 11.25; Mo -2.73 2.31 -12.40; Mo -0.50 -1.35 -12.85; Mo -0.50 -4.38 -12.40; Mo 1.73 -2.86 -12.82; Mo -0.50 3.82 -12.82; Mo -2.73 -2.86 -12.82; Mo 3.96 -1.35 -12.85; Mo -4.96 -1.35 -12.85"}, "run_times": ["relaxations with the learned potential PET-MAD, which propose the guest's sites, 3 runs (128 to 144 atoms): 98 to 226 s each on 16 vCPUs (AMD EPYC, Intel Xeon).", "r²SCAN relaxation, 16 runs (128 to 145 atoms): 177 to 2,569 s each on 8 vCPUs (AMD EPYC, Intel Xeon).", "r²SCAN single point, with a search for lower electronic states, in the DFT code, 9 runs (128 to 145 atoms): 340 to 1,521 s each on 16 vCPUs (AMD EPYC, Intel Xeon).", "r²SCAN single point, with a search for lower electronic states, in the DFT code, 2 runs (128 to 144 atoms): 34 to 61 s each on one H200.", "PBEsol stresses of the perfect crystal, for its lattice, in the DFT code (1 atoms): 5 s on 16 vCPUs (AMD EPYC).", "PBEsol single point, with a search for lower electronic states, in the DFT code, 3 runs (128 to 144 atoms): 23 to 28 s each on one H200.", "PBEsol single point, with a search for lower electronic states, in the DFT code, 2 runs (128 to 144 atoms): 144 to 373 s each on 16 vCPUs (AMD EPYC, Intel Xeon).", "RPBE stresses of the perfect crystal, for its lattice, in the DFT code (1 atoms): 4 s on 16 vCPUs (AMD EPYC).", "RPBE single point, with a search for lower electronic states, in the DFT code, 3 runs (128 to 144 atoms): 16 to 29 s each on one H200.", "RPBE single point, with a search for lower electronic states, in the DFT code, 2 runs (128 to 144 atoms): 100 to 508 s each on 16 vCPUs (AMD EPYC, Intel Xeon).", "r²SCAN relaxation, in which at least one calculation stopped for want of memory: 480 s on 8 vCPUs (AMD EPYC).", "r²SCAN relaxation (144 atoms): 19 s on one H200.", "r²SCAN relaxation, 4 runs (144 to 145 atoms): 356 to 2,544 s each on 16 vCPUs (AMD EPYC, Intel Xeon).", "r²SCAN relaxation, 2 runs (144 atoms): 17 to 43 s each on one H100.", "r²SCAN single point, with a search for lower electronic states, in the DFT code, 3 runs (144 to 145 atoms): 71 to 75 s each on one H100.", "PBEsol single point, with a search for lower electronic states, in the DFT code, 2 runs (144 to 145 atoms): 28 to 32 s each on one H100.", "RPBE single point, with a search for lower electronic states, in the DFT code, 2 runs (144 to 145 atoms): 30 to 46 s each on one H100."]}